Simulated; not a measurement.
{"material": "Amm2 BaTiO₃(100) on Fm-3m GeTe(100)", "family": "junctions of semiconductors and insulators", "design": {"substrate": "GeTe Fm-3m", "film": "BaTiO3 Amm2", "fit": 1}, "method": "One abrupt interface between two stoichiometric slabs in vacuum, at 0 K, with the film strained to the substrate. Indices are on the axes of each space group's standard setting. Each crystal was relaxed beforehand in r²SCAN+rVV10 in VASP. The learned potential PET-MAD ranked its faces and endings, and with D3 chose the arrangement, and but for magnetic metals and some other magnets set the film's thinning and inner displacements and each slab's far face, which DFT holds as they are. r²SCAN+rVV10 in our DFT code (PAW, 480 eV, dipole correction) relaxed up to 6 Å on each side of the interface, and the same atoms of each slab alone, for up to three pairs of endings. The values are those of the pair with the highest work of separation less the cost of its two cuts, which is the potential's less what the bare slabs gain in DFT. Band edges are those of the unstrained bulk crystals in HSE06, plus any spin–orbit shift from r²SCAN in VASP, lined up by the atoms' potentials in each slab's middle, and followed to the interface along any field there.", "check_against_measurements": {"summary": "The valence offsets were compared with published measurements on 103 pairs, whatever face was measured, and the conduction offsets on 40, many of them derived from measured gaps. They were 0.91 and 0.93 eV off (root mean square). Half of the valence offsets were within 0.38 eV, but 19 missed by over 1 eV, and the worst by 3.9 eV. Sorted afterwards, those with a face that is said to be made neutral by a partly filled plane, or with a warning of a field, did no better than predicting no change, and those with a gap of over 6 eV were about 1.2 eV off. The work and the dipole are unchecked. About a fifth of the library was added after this comparison: most of its magnets, ordered alloys and semimetals, every crystal of over 24 atoms, and those with Pr, Nd or a noble gas.", "properties": {"valence offset": {"bar": "missed, with a mean error in a change of 0.92 eV, against a bar of 0.35 and 1.76 for predicting no change", "least_change_taken_as_resolved": "0.95 eV"}, "conduction offset": {"bar": "missed, with a mean error in a change of 0.70 eV, against a bar of 0.35 and 1.42 for predicting no change", "least_change_taken_as_resolved": "0.95 eV"}}}, "known_limit": "Our DFT code often warns that a k-mesh, which is shifted off Γ, lacks the crystal's symmetry. For 107 bulk crystals with that warning, the HSE06 gaps were within 0.1 eV of VASP's. Its effect on the slabs is untested.", "warnings": ["Spin–orbit coupling may close or invert GeTe's gap, which these edges don't allow for, so they may be out by a few tenths of an eV.", "Nothing tests how far the two crystals would react in time, or whether this interface could be grown. Other faces, endings or oxygen contents can give very different values."], "substrate": {"formula": "GeTe", "space_group": "Fm-3m", "lattice_lengths_A": [5.945, 5.945, 5.945], "face": "(100)", "cells_in_the_ending": 1, "outer_planes_before_relaxing": "GeTe, GeTe at 3.0 Å", "on_the_relaxed_bare_face": "each element's outermost atom lies at a depth of 0.0 Å for Te and 0.2 Å for Ge", "hse06_gap_eV": 0.28, "r2scan_rvv10_gap_without_spin_orbit_coupling_eV": 0.12, "spin_orbit_coupling_included": true, "bare_ionisation_energy_eV": 4.28, "bare_electron_affinity_eV": 3.99}, "film": {"formula": "BaTiO3", "space_group": "Amm2", "lattice_lengths_A": [3.972, 5.668, 5.683], "face": "(100)", "cells_in_the_ending": 1, "outer_planes_before_relaxing": "TiO₂, BaO at 2.0 Å", "on_the_relaxed_bare_face": "each element's outermost atom lies at a depth of 0.0 Å for O, 0.1 Å for Ti and 1.8 Å for Ba", "note": "The lattice lengths are the unstrained crystal's, and the bare levels the strained film's.", "hse06_gap_eV": 3.52, "r2scan_rvv10_gap_without_spin_orbit_coupling_eV": 2.44, "spin_orbit_coupling_included": true, "bare_ionisation_energy_eV": 7.25, "bare_electron_affinity_eV": 3.73}, "fit": "1 cell of BaTiO₃(100) on 1 of GeTe(100), with [01-1] along [011], in 17.7 Å² and 41 atoms; the film is strained by +4.9% and +4.6% in the plane and −2.9% along its normal", "values": {"valence_offset_eV": -2.18, "conduction_offset_eV": 1.06, "work_of_separation_J_per_m2": 0.7, "shortest_distance_across_A": 2.97, "interface_dipole_eV": 0.79, "alignment": "straddling (type I), with the lower conduction edge in GeTe and the higher valence edge in GeTe"}, "standard_errors": {}, "definitions": {"valence_offset_eV": "The film's valence edge less the substrate's.", "conduction_offset_eV": "The film's conduction edge less the substrate's.", "work_of_separation_J_per_m2": "The energy to part the interface into two relaxed slabs, with the film still strained.", "shortest_distance_across_A": "The shortest distance between an atom of the substrate and one of the film.", "interface_dipole_eV": "How far joining raises the film's levels against the substrate's, from where a common vacuum level puts them."}, "search": ["the learned potential PET-MAD, with D3's dispersion, relaxed 32 placings of 2 pairs of endings, and has a work of separation of 0.75 J/m² for this one", "GeTe ends, before relaxing and in one cell of its face, in GeTe, GeTe at 3.0 Å", "BaTiO₃ ends, before relaxing and in one cell of its face, in TiO₂, BaO at 2.0 Å"], "other_endings": ["in the same DFT with BaTiO₃ ending in BaO, TiO₂ at 2.0 Å, which ranks 0.24 J/m² behind: valence offset −0.79 eV, conduction offset +2.45 eV, dipole −0.89 eV and work of separation 0.46 J/m², with a bare ionisation energy of 4.18 eV for BaTiO₃ and O–Ge nearest across (its joined cell's furthest atom, of Ge, moved 0.27 Å)"], "bonding": "shortest distance across 2.97 Å (Ti–Te, the film's atom first); contacts within 1.17 times their covalent radii and 0.7 Å of both atoms' shortest: Ti–Te 5.7 per nm² at 2.97 Å", "structure": {"cell_A": [[4.204, 0.0, 0.0], [0.0, 4.204, 0.0], [0.0, 0.0, 56.0]], "symbols": "Ge Te Ge Te Ge Te Ge Te Ge Te Ge Te Ge Te Ge Te Ba O Ti O O Ba O Ti O O Ba O Ti O O Ba O Ti O O Ba O Ti O O", "substrate_atoms": 16, "positions_from_the_learned_potential_A": [[2.1, 2.27, 7.74], [0.0, 4.08, 7.56], [4.2, 0.09, 10.4], [2.1, 2.0, 10.52], [2.1, 2.1, 13.54], [0.0, 0.0, 13.54], [0.0, 0.0, 16.51], [2.1, 2.1, 16.51], [2.1, 2.1, 19.48], [0.0, 0.0, 19.48], [0.0, 0.0, 22.46], [2.1, 2.1, 22.46], [2.09, 2.18, 25.44], [0.01, 4.07, 25.51], [0.03, 0.06, 28.35], [2.14, 1.88, 28.32], [3.87, 0.21, 48.35], [1.97, 2.11, 48.44], [1.73, 2.35, 46.6], [4.08, 2.22, 46.58], [1.86, 0.0, 46.59], [3.9, 0.18, 44.61], [1.96, 2.12, 44.63], [1.73, 2.36, 42.71], [4.1, 2.18, 42.71], [1.85, 4.18, 42.71], [3.91, 0.17, 40.78], [1.95, 2.13, 40.79], [1.73, 2.36, 38.85], [4.1, 2.18, 38.86], [1.85, 4.18, 38.86], [3.91, 0.17, 36.93], [1.95, 2.13, 36.93], [1.71, 2.37, 35.01], [4.11, 2.21, 35.01], [1.87, 4.18, 35.01], [3.91, 0.18, 32.99], [1.96, 2.12, 33.09], [1.71, 2.37, 31.23], [4.14, 2.18, 31.17], [1.89, 4.14, 31.17]], "relaxed_positions_A": [[2.1, 2.27, 7.74], [0.0, 4.08, 7.56], [4.2, 0.09, 10.4], [2.1, 2.0, 10.52], [2.1, 2.1, 13.54], [0.0, 0.0, 13.54], [0.0, 0.0, 16.51], [2.1, 2.1, 16.51], [2.1, 2.1, 19.48], [0.0, 0.0, 19.48], [0.0, 0.0, 22.46], [2.1, 2.1, 22.46], [2.09, 2.22, 25.49], [0.01, 4.12, 25.5], [0.06, 0.09, 28.33], [2.16, 1.95, 28.32], [3.85, 0.26, 48.33], [1.95, 2.15, 48.42], [1.71, 2.4, 46.58], [4.06, 2.27, 46.56], [1.84, 0.05, 46.57], [3.88, 0.23, 44.59], [1.94, 2.17, 44.61], [1.7, 2.41, 42.69], [4.08, 2.23, 42.69], [1.83, 4.23, 42.69], [3.88, 0.22, 40.76], [1.93, 2.18, 40.77], [1.7, 2.41, 38.83], [4.08, 2.23, 38.84], [1.83, 4.23, 38.84], [3.88, 0.22, 36.91], [1.93, 2.18, 36.91], [1.7, 2.41, 35.0], [4.09, 2.25, 34.99], [1.85, 4.23, 34.99], [3.89, 0.22, 32.97], [1.94, 2.17, 33.06], [1.7, 2.41, 31.22], [4.13, 2.23, 31.14], [1.87, 4.19, 31.14]], "largest_force_eV_per_A": 0.016}, "notes_on_the_results": {"warnings": ["In the slab of BaTiO₃, the elements' potentials have shifted from the bulk's by amounts that differ by 0.79 eV, and their mean places its edges."]}, "run_times": ["structure search with the learned potential PET-MAD and D3 (41 atoms): 89 s on 16 vCPUs (AMD EPYC).", "r²SCAN+rVV10 potentials and edges of a bulk crystal in our DFT code, 2 runs (2 to 5 atoms): 3 to 17 s each on 16 vCPUs (AMD EPYC, Intel Xeon).", "HSE06 band edges of a bulk crystal in our DFT code, 2 runs (2 to 5 atoms): 5 to 19 s each on 16 vCPUs (AMD EPYC, Intel Xeon).", "r²SCAN+rVV10 relaxation of a slab in our DFT code, 5 runs (16 to 41 atoms): 17 to 84 s each on 16 vCPUs (AMD EPYC).", "r²SCAN+rVV10 single point of a slab in our DFT code, 5 runs (16 to 41 atoms): 15 to 97 s each on 16 vCPUs (Intel Xeon)."]}